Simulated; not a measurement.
{"formula": "Na2CdO2", "space_group": "P2_1/c", "property": "band gap", "method": {"name": "HSE06, without phonons or spin–orbit coupling, but for the values that name the coupling", "program": "dft", "known_error": "In our tests on 31 oxides and halides of Zn, Cd, Ga, In, Ge, Sn or Sb, HSE06's gap was nearly always narrower than the measured one, by 0.55 eV on average."}, "notes": ["Coordinates of k are in the reciprocal axes of the conventional cell."], "caution": "The crystal's structure or ground state is in some doubt; see the notes after the results.", "structure": {"cell": {"a": 8.243, "b": 6.346, "c": 5.791, "beta": 88.98}, "sites": [["Na", "4e", 0.0013, 0.2519, 0.0069], ["Na", "4e", 0.3521, 0.6301, 0.9589], ["Cd", "4e", 0.3411, 0.1053, 0.9003], ["O", "4e", 0.1335, 0.5167, 0.237], ["O", "4e", 0.4611, 0.1242, 0.2292]], "relaxed_in": "r²SCAN", "starting_structure": "a guess, made by putting other elements into another crystal's structure, and relaxing or resizing it with learned potentials"}, "values": {"band_gap_eV": 2.27, "gap_type": "indirect, but nearly direct", "valence_top_at": "zone-boundary point k = (0.5, 0, 0)", "conduction_bottom_at": "Γ", "least_direct_gap_eV": 2.29, "least_direct_gap_at": "Γ", "band_gap_with_spin_orbit_eV": 2.27}, "ground_state": {"method": "r²SCAN", "program": "dft", "energy_above_hull_meV_per_atom": 37, "band_gap_eV": 1.39, "magnetic_order": "none"}, "notes_on_the_results": {"notes": ["Spin–orbit coupling doesn't change the gap in r²SCAN on this structure, and so is taken not to change HSE06's.", "The remaining notes are on the crystal's structure and ground state.", "The crystal lies 37 meV per atom above another structure of this formula, one from our own calculations in space group C2/c."]}, "run_times": {"this_property": ["HSE06 single point with band energies (20 atoms, 60 k-points, bands at 6 k-points): 62 s on 16 vCPUs (Intel Xeon).", "r²SCAN+SOC single point with band energies (20 atoms, 36 k-points, with a search for the band edges over many further k-points): 18 s on 16 vCPUs (AMD EPYC).", "Together these used 21 vCPU-minutes.", "Of these, the runs added for a study of the band edges with spin–orbit coupling (methods run: r²SCAN+SOC) used 4.8 vCPU-minutes.", "A calculation may also rest on runs that weren't added for it."]}}